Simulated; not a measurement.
{"formula": "Ti13Sn3", "space_group": "Pm", "property": "altermagnetism and spin splitting", "method": {"name": "r²SCAN", "program": "dft", "known_error": "Its classing of a given order agreed with a second analysis for all 137 antiferromagnets in our tests, so it is as sure as the calculated order and structure."}, "notes": ["The values leave out spin–orbit coupling.", "The remaining notes are on the crystal's structure and ground state.", "r²SCAN can give a metal moments that are too large, or that the real one lacks, and can choose the wrong order."], "caution": "The crystal's structure or ground state is in some doubt; see the notes after the results.", "structure": {"cell": {"a": 6.047, "b": 4.734, "c": 10.031, "beta": 93.23}, "sites": [["Ti", "1a", 0, 0, 0], ["Ti", "1a", 0.002, 0, 0.5059], ["Ti", "1a", 0.2234, 0, 0.7589], ["Ti", "1a", 0.2363, 0, 0.2414], ["Ti", "1a", 0.4867, 0, 0.5072], ["Ti", "1a", 0.4904, 0, 0.9938], ["Ti", "1a", 0.7495, 0, 0.7422], ["Ti", "1b", 0.2104, 0.5, 0.9354], ["Ti", "1b", 0.4455, 0.5, 0.6843], ["Ti", "1b", 0.4578, 0.5, 0.1754], ["Ti", "1b", 0.7124, 0.5, 0.4402], ["Ti", "1b", 0.9494, 0.5, 0.179], ["Ti", "1b", 0.9669, 0.5, 0.6763], ["Sn", "1a", 0.7267, 0, 0.2572], ["Sn", "1b", 0.2216, 0.5, 0.4224], ["Sn", "1b", 0.7207, 0.5, 0.9231]], "relaxed_in": "r²SCAN", "starting_structure": "a guess, made by putting other elements into another crystal's structure, and relaxing or resizing it with learned potentials"}, "values": {"is_altermagnet": false, "largest_spin_moment_within_a_sphere_μB": 0.91}, "ground_state": {"method": "r²SCAN", "program": "dft", "energy_above_hull_meV_per_atom": 28, "magnetic_order": "antiferromagnetic"}, "notes_on_the_results": {"notes": ["In the calculated order, spins are parallel out to 2.83 Å, and opposed in all of the Ti2–Ti7 pairs at 2.89 Å and in none of the Ti2–Ti5 pairs at 2.93 Å. That leaves out the Ti atoms with smaller moments. An element's sites are numbered as they come in the structure. The real crystal's pattern can be another.", "It isn't an altermagnet, since a translation takes one spin's atoms to the other's, which makes the two spins' bands the same at every k-point. None of the orders that were searched is one.", "The remaining notes are on the crystal's structure and ground state.", "The crystal's relaxation began in space group Pmm2 with 16 atoms in the primitive cell, and didn't keep that symmetry.", "The pattern of the opposed spins is in doubt, since the order that was lowest in rougher runs seems to lack a change of structure by which the ground state gained."]}}